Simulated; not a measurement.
{"formula": "Gd2MgSe4", "space_group": "Fd-3m", "property": "magnetic ground state among collinear orders", "method": {"name": "r²SCAN+rVV10", "program": "dft", "known_error": "On compounds whose moments are Gd's in our tests, it told rightly whether a magnet has a net moment or is an antiferromagnet in 74 of 88, and gave a net moment to 14 of the 68 antiferromagnets. Its competing phases and elements may have used any of our builds. Put on one zero, their energies agreed within 0.13 meV per atom in nine of ten, but about one magnetic run in fifty ended in another state."}, "notes": ["The moments are spins alone, and a site's is that within a sphere whose radius is about 0.4 of its atom's shortest bond.", "The gap in r²SCAN+rVV10 is typically 20 to 30% too narrow, by our tests."], "caution": "Some of these results are doubtful; see the notes after them.", "values": {"magnetic_order": "antiferromagnetic", "kind_of_order_is_decided_in_this_method": false, "net_moment_μB_per_formula_unit": 0.0, "site_moments_μB": {"Gd": [6.98, -6.98]}, "list_of_orders": [{"order": "the ground state's order (spins opposed in 2/3 of the Gd–Gd pairs at 4.13 Å and 2/3 at 7.15 Å)", "energy_meV_per_magnetic_atom": -1.9}, {"order": "spins opposed in 2/3 of the Gd–Gd pairs at 4.13 Å and 1/3 at 7.15 Å", "energy_meV_per_magnetic_atom": -1.9}, {"order": "spins opposed in half of the Gd–Gd pairs at 4.13 Å and half at 7.15 Å", "energy_meV_per_magnetic_atom": -1.4}, {"order": "spins opposed in 1/3 of the Gd–Gd pairs at 4.13 Å and 2/3 at 7.15 Å", "energy_meV_per_magnetic_atom": -1.1}, {"order": "parallel spins", "energy_meV_per_magnetic_atom": 0}]}, "structure": {"origin_choice": 2, "cell": {"a": 11.672}, "sites": [["Gd", "16c", 0, 0, 0], ["Mg", "8b", 0.375, 0.375, 0.375], ["Se", "32e", 0.2465, 0.2465, 0.2465]], "relaxed_in": "r²SCAN+rVV10", "starting_structure": "a guess, made by putting other elements into another crystal's structure, and relaxing or resizing it with learned potentials"}, "ground_state": {"method": "r²SCAN+rVV10", "program": "dft", "energy_above_hull_meV_per_atom": 41}, "notes_on_the_results": {"notes": ["By their coarse meshes of k-points, the list's energies can be several meV off.", "Learned potentials relaxed some other structures of this formula and put them higher, and DFT didn't calculate them, so one may still be lower.", "The magnetic order is undecided, since the lowest states are too close to rank with confidence. One of them has a net moment of 7.0 μB per formula unit, and the values are for another. Spins are opposed in 2/3 of the Gd–Gd pairs at 4.13 Å. The spins form alternating (100) layers, 2.9 Å apart.", "This is the lowest state found from five collinear starts. The list's distances and energies, per Gd, are from rougher runs with fewer k-points, on the structure relaxed from parallel spins. With the full k-points, and relaxed only where that promised a gain, this state lies 1.7 meV per Gd below parallel spins. Relaxing this order promised next to no gain, so its structure is the one to which the parallel start relaxed. The gap depends on the order: in r²SCAN+rVV10 and on the same k-points, another state, with a net moment of 7.0 μB per formula unit, has a gap that is 0.17 eV narrower. In the rougher runs, an opposed order at −1.9 meV per Gd has a gap in r²SCAN+rVV10 that is 0.34 eV wider than parallel spins'."]}}